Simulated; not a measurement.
{"series": "added HX (1.4 per nm²), on a rearranged form of amorphous SiO₂ with OH", "what_changes": "the halogen X", "about": "These values are gathered from the members' own records, and the series may have further members that aren't given here. A pair of members is compared in the methods that have both. The methods disagree on it if two put it in opposite orders, each by more than any stated margin, and it's otherwise too close to tell if one is within that margin. Signs are counted likewise. A percentage is null where the mean size is within the margin. Agreement between methods doesn't show that they're right.", "quantities": [{"quantity": "the mean energy of HX(g) → HX(surface, split or whole), in eV", "methods_and_checks": ["r²SCAN+rVV10, on the lowest structures that a search on learned potentials and DFT's relaxations found. A mean or a change counts from the starting surface. RPBE, rev-vdW-DF2 and HSE06 are single points on the r²SCAN+rVV10 structures and lattice, and of those only rev-vdW-DF2 has dispersion. The cell keeps the untreated lattice, so a modified layer can be strained. Energies have no zero-point, thermal or spin–orbit terms, and none is a barrier. These values haven't been checked against measurements. The starting surface is a rearranged form, which a search with nothing added found below the surface as it was first made."], "members": [{"member": "F", "note": "Back bonds broken in the cell: 2. Added atoms that lie beneath a neighbour, other than H on N, O or a halogen: 0. Atoms other than H, N, O, S and halogens that lie over 1.2 Å from the starting places that they best match: 1 Si (up to 2.2 Å). Still whole: 0 of the 2 HF. New bonds to the starting surface's terminal groups aren't counted, though those can take part. Formed, and still on the surface: 1 H₂O.", "r²SCAN+rVV10": -1.23, "RPBE": -0.8, "rev-vdW-DF2": -1.14, "HSE06": -1.02}, {"member": "Cl", "note": "Back bonds broken in the cell: 2. Added atoms that lie beneath a neighbour, other than H on N, O or a halogen: 0. Atoms other than H, N, O, S and halogens that lie over 1.2 Å from the starting places that they best match: 1 Si (up to 2.2 Å). Still whole: 0 of the 2 HCl. New bonds to the starting surface's terminal groups aren't counted, though those can take part. Formed, and still on the surface: 1 H₂O.", "r²SCAN+rVV10": -0.69, "RPBE": -0.29, "rev-vdW-DF2": -0.65, "HSE06": -0.49}], "agreement": {"margin": 0.03, "all methods": {"on_each_member's_sign": {"agree": 2, "disagree": 0}, "on_each_pair's_order": {"agree": 1, "disagree": 0}}, "RPBE against r²SCAN+rVV10": {"on_each_member's_sign": {"agree": 2, "disagree": 0}, "on_each_pair's_order": {"agree": 1, "disagree": 0}, "mean_difference": 0.415, "mean_absolute_difference_as_percent_of_the_mean_size": 43.2, "mean_absolute_difference_in_changes_between_members_as_percent_of_their_mean_size": 5.6}, "rev-vdW-DF2 against r²SCAN+rVV10": {"on_each_member's_sign": {"agree": 2, "disagree": 0}, "on_each_pair's_order": {"agree": 1, "disagree": 0}, "mean_difference": 0.065, "mean_absolute_difference_as_percent_of_the_mean_size": 6.8, "mean_absolute_difference_in_changes_between_members_as_percent_of_their_mean_size": 9.3}, "HSE06 against r²SCAN+rVV10": {"on_each_member's_sign": {"agree": 2, "disagree": 0}, "on_each_pair's_order": {"agree": 1, "disagree": 0}, "mean_difference": 0.205, "mean_absolute_difference_as_percent_of_the_mean_size": 21.4, "mean_absolute_difference_in_changes_between_members_as_percent_of_their_mean_size": 1.9}}}, {"quantity": "the rise of the vacuum level over the slab's inside, in eV", "methods_and_checks": ["r²SCAN+rVV10, on the lowest structures that a search on learned potentials and DFT's relaxations found. A mean or a change counts from the starting surface. RPBE, rev-vdW-DF2 and HSE06 are single points on the r²SCAN+rVV10 structures and lattice, and of those only rev-vdW-DF2 has dispersion. The cell keeps the untreated lattice, so a modified layer can be strained. Energies have no zero-point, thermal or spin–orbit terms, and none is a barrier. These values haven't been checked against measurements. The starting surface is a rearranged form, which a search with nothing added found below the surface as it was first made. A rebuilt layer's shift of levels depends on the structure that its search ended in, which all the methods share. In 76 such layers a second search moved it by a mean 22% (0.24 eV) in r²SCAN+rVV10, and by up to 2 eV, with a change of sign. It moved 78 plain overlayers' shifts by a mean 4%, and seven of those by 0.05 to 0.5 eV."], "members": [{"member": "F", "r²SCAN+rVV10": 0.76, "RPBE": 0.73, "rev-vdW-DF2": 0.74, "HSE06": 0.77}, {"member": "Cl", "r²SCAN+rVV10": 0.67, "RPBE": 0.66, "rev-vdW-DF2": 0.65, "HSE06": 0.67}], "agreement": {"margin": 0.03, "all methods": {"on_each_member's_sign": {"agree": 2, "disagree": 0}, "on_each_pair's_order": {"agree": 1, "disagree": 0}}, "RPBE against r²SCAN+rVV10": {"on_each_member's_sign": {"agree": 2, "disagree": 0}, "on_each_pair's_order": {"agree": 1, "disagree": 0}, "mean_difference": -0.02, "mean_absolute_difference_as_percent_of_the_mean_size": 2.8, "mean_absolute_difference_in_changes_between_members_as_percent_of_their_mean_size": 22.2}, "rev-vdW-DF2 against r²SCAN+rVV10": {"on_each_member's_sign": {"agree": 2, "disagree": 0}, "on_each_pair's_order": {"agree": 1, "disagree": 0}, "mean_difference": -0.02, "mean_absolute_difference_as_percent_of_the_mean_size": 2.8, "mean_absolute_difference_in_changes_between_members_as_percent_of_their_mean_size": 0.0}, "HSE06 against r²SCAN+rVV10": {"on_each_member's_sign": {"agree": 2, "disagree": 0}, "on_each_pair's_order": {"agree": 1, "disagree": 0}, "mean_difference": 0.005, "mean_absolute_difference_as_percent_of_the_mean_size": 0.7, "mean_absolute_difference_in_changes_between_members_as_percent_of_their_mean_size": 11.1}}}, {"quantity": "the energy to take off H₂O(g), in eV", "methods_and_checks": ["r²SCAN+rVV10. Each value is one local removal from the lowest structure that a search found, with ligands from within 5 Å. What stays behind was only relaxed, so a value is an upper bound, and can jump by several eV between members with the atom that was within reach and how well its hole heals. All the methods share those structures, so their agreement doesn't make such a jump a trend in etching. None has been checked against a measurement. RPBE, rev-vdW-DF2 and HSE06 are single points on the r²SCAN+rVV10 structures and lattice, and of those only rev-vdW-DF2 has dispersion. The cell keeps the untreated lattice, so a modified layer can be strained. Energies have no zero-point, thermal or spin–orbit terms, and none is a barrier."], "members": [{"member": "F", "note": "Bonds cut: none. It had 2 of its 2 ligands already.", "r²SCAN+rVV10": 0.91, "RPBE": 0.34, "rev-vdW-DF2": 0.86, "HSE06": 0.61}, {"member": "Cl", "note": "Bonds cut: none. It had 2 of its 2 ligands already.", "r²SCAN+rVV10": 0.9, "RPBE": 0.33, "rev-vdW-DF2": 0.86, "HSE06": 0.61}], "agreement": {"margin": 0.03, "all methods": {"on_each_member's_sign": {"agree": 2, "disagree": 0}, "on_each_pair's_order": {"agree": 0, "disagree": 0, "too_close_to_tell": 1}}, "RPBE against r²SCAN+rVV10": {"on_each_member's_sign": {"agree": 2, "disagree": 0}, "on_each_pair's_order": {"agree": 0, "disagree": 0, "too_close_to_tell": 1}, "mean_difference": -0.57, "mean_absolute_difference_as_percent_of_the_mean_size": 63.0, "mean_absolute_difference_in_changes_between_members_as_percent_of_their_mean_size": null}, "rev-vdW-DF2 against r²SCAN+rVV10": {"on_each_member's_sign": {"agree": 2, "disagree": 0}, "on_each_pair's_order": {"agree": 0, "disagree": 0, "too_close_to_tell": 1}, "mean_difference": -0.045, "mean_absolute_difference_as_percent_of_the_mean_size": 5.0, "mean_absolute_difference_in_changes_between_members_as_percent_of_their_mean_size": null}, "HSE06 against r²SCAN+rVV10": {"on_each_member's_sign": {"agree": 2, "disagree": 0}, "on_each_pair's_order": {"agree": 0, "disagree": 0, "too_close_to_tell": 1}, "mean_difference": -0.295, "mean_absolute_difference_as_percent_of_the_mean_size": 32.6, "mean_absolute_difference_in_changes_between_members_as_percent_of_their_mean_size": null}}}]}